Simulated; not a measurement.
{"formula": "SrZn2Si2", "space_group": "P2_1/m", "property": "plasma frequency and Fermi velocity", "method": {"name": "r²SCAN", "program": "The DFT code and BoltzTraP2 26.3.1", "known_error": "In our tests on 28 metals, its plasma frequencies missed the measured ones by 13% in the median and were mostly too high, most of all in the magnets Fe and FeSn, at 1.7 and 2.6 times the measured."}, "notes": ["BoltzTraP2 interpolated the bands from 2185 irreducible k-points. The sums over the Fermi surface are at 300 K, without spin–orbit coupling. The plasma frequency is Drude's, unscreened. All electrons are taken to have one mean free path λ, which isn't calculated. Correlations that make electrons heavier are left out."], "structure": {"cell": {"a": 4.239, "b": 4.277, "c": 10.514, "beta": 91.2}, "sites": [["Sr", "2e", 0.2382, 0.25, 0.2535], ["Zn", "2e", 0.2913, 0.25, 0.8676], ["Zn", "2e", 0.7469, 0.25, 0.5004], ["Si", "2e", 0.2533, 0.25, 0.6336], ["Si", "2e", 0.7977, 0.25, 1.0002]], "relaxed_in": "r²SCAN", "starting_structure": "a guess, made by putting other elements into another crystal's structure, and relaxing or resizing it with learned potentials"}, "values": {"plasma_frequency_eV": 3.45, "rms_fermi_velocity_1e5_m_per_s": 7.91, "resistivity_times_mean_free_path_1e-16_ohm_m2": 37.2, "lowest_plasma_frequency_eV": 1.43, "highest_plasma_frequency_eV": 4.96, "resistivity_times_mean_free_path_along_best_axis_1e-16_ohm_m2": 20.4, "resistivity_times_mean_free_path_along_worst_axis_1e-16_ohm_m2": 137}, "ground_state": {"method": "r²SCAN", "program": "dft", "energy_above_hull_meV_per_atom": 41, "magnetic_order": "none"}, "notes_on_the_results": {"notes": ["The plasma frequency is 4.96 eV along b, 3.01 at 2° from a and 1.43 at 2° from the normal to the ab plane, with a root mean square of 3.45. On their own k-mesh, these sums have 0.14 states per eV and atom at the Fermi level.", "The resistivity times λ is 20.4 × 10⁻¹⁶ Ω m² along b, 41.0 along a and 137 normal to the ab plane, with a harmonic mean of 37.2.", "The remaining notes are on the crystal's structure and ground state.", "The crystal lies 41 meV per atom above another structure of this formula, one built by analogy with a form of SrZn₂Ge₂, in space group I4/mmm."]}, "run_times": {"this_property": ["r²SCAN single point with band energies, 7 runs (10 atoms, 240 k-points): from 6 s (bands at 113 k-points) to 35 s (bands at 320 k-points) on 16 vCPUs, summing to 2.0 min.", "BoltzTraP2, band interpolation and Boltzmann transport, 4 runs (10 atoms): from 4 s (4 bands, 113 irreducible k-points) to 27 s (5 bands, 2,185 irreducible k-points) on 4 vCPUs (AMD EPYC), summing to 46 s.", "Together these used 36 vCPU-minutes."]}}